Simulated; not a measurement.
{"formula": "SrPd12B6", "space_group": "R-3m", "property": "Bader charges", "method": {"name": "r²SCAN, with Bader's analysis of the density", "program": "our DFT code", "known_error": "In our tests on over 100 crystals, our DFT code's and VASP's mean charges of an element differed by 0.01 e in the median, and by about 0.3 e at most, in perchlorates, where our DFT code's match a calculation with all the electrons."}, "notes": ["A Bader charge is not an oxidation state: in a salt it's usually smaller, and in an alloy it also counts how the atoms share the space.", "Our own script averages the atoms' charges, and gives any maximum of the density on a bond between two like atoms of a non-metal or metalloid to those atoms.", "Electrons between the atoms, as in an electride, count as an atom's unless the density has a maximum there."], "structure": {"cell": {"a": 10.519, "c": 8.08}, "sites": [["Sr", "3a", 0, 0, 0], ["Pd", "18g", 0.3703, 0, 0.5], ["Pd", "18h", 0.0905, 0.9095, 0.3669], ["B", "18h", 0.1369, 0.8631, 0.6312]], "relaxed_in": "r²SCAN", "starting_structure": "a guess, made by putting other elements into another crystal's structure, and relaxing or resizing it with learned potentials"}, "values": {"mean_charges_e": {"Sr": 1.52, "Pd": -0.16, "B": 0.07}, "mean_basin_volumes_Å3": {"Sr": 19.1, "Pd": 15.8, "B": 8.2}}, "ground_state": {"method": "r²SCAN", "program": "our DFT code", "energy_above_hull_meV_per_atom": 81, "magnetic_order": "none"}, "run_times": {"this_property": ["Our DFT code, r²SCAN single point with Bader charges (19 atoms, 350 k-points): 29 s on 16 vCPUs (Intel Xeon)."]}}